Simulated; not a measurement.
{"solid": "AlN", "about": "A crystal that was tested as a rival to conductors in their atomic layer deposition. It may be unstable, or no solid at these temperatures. It was relaxed from a database's structure, with no shaking. No other forms were searched, so this needn't be the lowest or the usual one.", "method": "Plane-wave PAW DFT, with no Hubbard U or spin–orbit coupling. rev-vdW-DF2 made the structures, and the other functionals are single points on those. Each energy had a search for lower electronic states, and is extrapolated to no smearing. optB88-vdW is close kin to rev-vdW-DF2, so their agreement shows little, and RPBE has no dispersion, which leaves layered and molecular crystals strained or unbound. Every functional's thermal terms come from rev-vdW-DF2's harmonic phonons (by phonopy), at a fixed volume, with no electronic, magnetic or configurational entropy. Melting, sublimation and other changes of phase are ignored.", "lab_check": "This sort of solid hasn't been checked against measurements here.", "formation_in_eV_an_atom": {"from": "solid Al and N₂ as an ideal gas at 1 bar", "static_energy": {"rev-vdW-DF2": -1.554, "r²SCAN+rVV10": -1.677, "optB88-vdW": -1.661, "RPBE": -1.209}, "agreement_on_that": "The methods agree on the sign, and range over 0.47 eV an atom, or 31% of their mean.", "enthalpy_at_298_K": {"rev-vdW-DF2": -1.538, "r²SCAN+rVV10": -1.662, "optB88-vdW": -1.646, "RPBE": -1.193}, "free_energy_at_200_°C": {"rev-vdW-DF2": -1.286, "r²SCAN+rVV10": -1.409, "optB88-vdW": -1.393, "RPBE": -0.941}, "free_energy_at_300_°C": {"rev-vdW-DF2": -1.232, "r²SCAN+rVV10": -1.355, "optB88-vdW": -1.339, "RPBE": -0.887}, "free_energy_at_400_°C": {"rev-vdW-DF2": -1.178, "r²SCAN+rVV10": -1.302, "optB88-vdW": -1.286, "RPBE": -0.833}}, "in_rev-vdW-DF2": {"space_group": "P6_3mc (186)", "volume_in_Å³_an_atom": 10.55, "shortest_distances_in_Å": {"Al–Al": 3.084, "Al–N": 1.897, "N–N": 3.084}, "structure": {"cell": {"a_Å": 3.12, "b_Å": 3.12, "c_Å": 5.006, "alpha": 90.0, "beta": 90.0, "gamma": 120.0}, "fractional_positions": "Al 0.6667 0.3333 0.4994; Al 0.3333 0.6667 0.9994; N 0.6667 0.3333 0.8806; N 0.3333 0.6667 0.3806"}, "phonons": {"atoms_in_the_supercell": 56, "highest_in_cm⁻¹_with_no_LO–TO_splitting": 821, "zero_point_energy_in_eV_an_atom": 0.095, "entropy_at_298_K_in_J/K_a_mole_of_formula_units": 21.0}}, "Kohn–Sham_gap_in_eV_on_the_k-mesh,_which_can_miss_the_band_edges_or_a_crossing": {"rev-vdW-DF2": 4.19, "r²SCAN+rVV10": 4.75, "optB88-vdW": 4.29, "RPBE": 4.16}, "run_times": ["rev-vdW-DF2 relaxation of a crystal (4 atoms): 4 s on 16 vCPUs (AMD EPYC).", "rev-vdW-DF2 single point, with a search for lower electronic states (4 atoms): 6 s on 16 vCPUs (AMD EPYC).", "r²SCAN+rVV10 single point, with a search for lower electronic states (4 atoms): 5 s on 16 vCPUs (AMD EPYC).", "optB88-vdW single point, with a search for lower electronic states (4 atoms): 6 s on 16 vCPUs (AMD EPYC).", "RPBE single point, with a search for lower electronic states (4 atoms): 6 s on 16 vCPUs (AMD EPYC).", "rev-vdW-DF2 forces for phonopy's finite displacements, in the DFT code (56 atoms): 25 s on 16 vCPUs (AMD EPYC)."]}